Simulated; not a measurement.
{"material": "Fm-3m HgF₂(100) on P4₂/nmc Zn₃P₂(001)", "family": "junctions of semiconductors and insulators", "design": {"substrate": "Zn3P2", "film": "HgF2", "fit": 1}, "method": "One abrupt interface between two stoichiometric slabs in vacuum, at 0 K, with the film strained to the substrate. Indices are on the axes of each space group's standard setting. Each crystal was relaxed beforehand in r²SCAN+rVV10 in VASP. The learned potential PET-MAD ranked its faces and endings, and with D3 chose the arrangement, and but for magnetic metals and some other magnets set the film's thinning and inner displacements and each slab's far face, which DFT holds as they are. r²SCAN+rVV10 in our DFT code (PAW, 480 eV, dipole correction) relaxed up to 6 Å on each side of the interface, and the same atoms of each slab alone, for up to three pairs of endings. The values are those of the pair with the highest work of separation less the cost of its two cuts, which is the potential's less what the bare slabs gain in DFT. Band edges are those of the unstrained bulk crystals in HSE06, plus any spin–orbit shift from r²SCAN in VASP, lined up by the atoms' potentials in each slab's middle, and followed to the interface along any field there.", "check_against_measurements": {"summary": "The valence offsets were compared with published measurements on 103 pairs, whatever face was measured, and the conduction offsets on 40, many of them derived from measured gaps. They were 0.91 and 0.93 eV off (root mean square). Half of the valence offsets were within 0.38 eV, but 19 missed by over 1 eV, and the worst by 3.9 eV. Sorted afterwards, those with a face that is said to be made neutral by a partly filled plane, or with a warning of a field, did no better than predicting no change, and those with a gap of over 6 eV were about 1.2 eV off. The work and the dipole are unchecked. About a fifth of the library was added after this comparison: most of its magnets, ordered alloys and semimetals, every crystal of over 24 atoms, and those with Pr, Nd or a noble gas.", "properties": {"valence offset": {"bar": "missed, with a mean error in a change of 0.92 eV, against a bar of 0.35 and 1.76 for predicting no change", "least_change_taken_as_resolved": "0.95 eV"}, "conduction offset": {"bar": "missed, with a mean error in a change of 0.70 eV, against a bar of 0.35 and 1.42 for predicting no change", "least_change_taken_as_resolved": "0.95 eV"}}}, "known_limit": "Our DFT code often warns that a k-mesh, which is shifted off Γ, lacks the crystal's symmetry. For 107 bulk crystals with that warning, the HSE06 gaps were within 0.1 eV of VASP's. Its effect on the slabs is untested.", "warnings": ["Only those faces of Zn₃P₂ that have small cells were tried, so it may have one of lower energy.", "Nothing tests how far the two crystals would react in time, or whether this interface could be grown. Other faces, endings or oxygen contents can give very different values."], "caution": "Some of these results are doubtful; see the notes after them.", "substrate": {"formula": "Zn3P2", "space_group": "P4_2/nmc", "lattice_lengths_A": [7.996, 7.996, 11.306], "face": "(001)", "cells_in_the_ending": 1, "outer_planes_before_relaxing": "P₂, Zn₂ at 1.2 Å, Zn₄ at 1.6 Å, P₄ at 2.9 Å (the cut goes through a plane of P₄, and leaves it partly filled, with P₂)", "on_the_relaxed_bare_face": "each element's outermost atom lies at a depth of 0.0 Å for P and 0.2 Å for Zn", "hse06_gap_eV": 1.17, "r2scan_rvv10_gap_without_spin_orbit_coupling_eV": 0.67, "spin_orbit_coupling_included": true, "bare_ionisation_energy_eV": 4.65, "bare_electron_affinity_eV": 3.48}, "film": {"formula": "HgF2", "space_group": "Fm-3m", "lattice_lengths_A": [5.54, 5.54, 5.54], "face": "(100)", "cells_in_the_ending": 1, "outer_planes_before_relaxing": "F, Hg at 1.4 Å, F₂ at 2.8 Å (the cut goes through a plane of F₂, and leaves it partly filled, with F)", "on_the_relaxed_bare_face": "each element's outermost atom lies at a depth of 0.0 Å for F and 1.2 Å for Hg", "note": "The lattice lengths are the unstrained crystal's, and the bare levels the strained film's.", "hse06_gap_eV": 2.48, "r2scan_rvv10_gap_without_spin_orbit_coupling_eV": 1.44, "spin_orbit_coupling_included": true, "bare_ionisation_energy_eV": 9.8, "bare_electron_affinity_eV": 7.32}, "fit": "4 cells of HgF₂(100) on 1 of Zn₃P₂(001), with [011] along [100], in 63.9 Å² and 176 atoms; the film is strained by +2.1% and +2.1% in the plane and −1.8% along its normal", "values": {"valence_offset_eV": -2.29, "conduction_offset_eV": -0.98, "work_of_separation_J_per_m2": 2.21, "shortest_distance_across_A": 1.93, "interface_dipole_eV": 2.86, "alignment": "staggered (type II), with the lower conduction edge in HgF₂ and the higher valence edge in Zn₃P₂"}, "standard_errors": {"valence_offset_eV": 0.2, "conduction_offset_eV": 0.2, "interface_dipole_eV": 0.2}, "definitions": {"valence_offset_eV": "The film's valence edge less the substrate's.", "conduction_offset_eV": "The film's conduction edge less the substrate's.", "work_of_separation_J_per_m2": "The energy to part the interface into two relaxed slabs, with the film still strained.", "shortest_distance_across_A": "The shortest distance between an atom of the substrate and one of the film.", "interface_dipole_eV": "How far joining raises the film's levels against the substrate's, from where a common vacuum level puts them.", "standard_errors": "Rough allowances for tied endings, a field in a slab, charge in r²SCAN's bands or a semimetal's gap on the k-mesh. They aren't statistical, and leave out the method's own error."}, "search": ["the learned potential PET-MAD, with D3's dispersion, relaxed 32 placings of 2 pairs of endings, and has a work of separation of 2.35 J/m² for this one", "Zn₃P₂ ends, before relaxing and in one cell of its face, in P₂, Zn₂ at 1.2 Å, Zn₄ at 1.6 Å, P₄ at 2.9 Å (the cut goes through a plane of P₄, and leaves it partly filled, with P₂)", "HgF₂ ends, before relaxing and in one cell of its face, in F, Hg at 1.4 Å, F₂ at 2.8 Å (the cut goes through a plane of F₂, and leaves it partly filled, with F)"], "other_endings": ["in the same DFT with Zn₃P₂ ending in Zn₂, P₂ at 1.2 Å, Zn₄ at 2.7 Å (the cut goes through a plane of P₄, and leaves it partly filled, with P₂), which ranks 0.19 J/m² behind: valence offset −2.23 eV, conduction offset −0.91 eV, dipole +2.92 eV and work of separation 2.05 J/m², with a bare ionisation energy of 4.65 eV for Zn₃P₂ and F–Zn nearest across (its joined cell's furthest atom, of F, moved 2.53 Å; less sure, for a field in a slab, charge in r²SCAN's own bands, a rearranged joined cell, a rearranged bare slab and the start of a reaction or of mixing)"], "bonding": "shortest distance across 1.93 Å (F–Zn, the film's atom first); contacts within 1.17 times their covalent radii and 0.7 Å of both atoms' shortest: F–Zn 12.5 per nm² at 1.93–2.03 Å, Hg–P 6.3 per nm² at 2.39–2.46 Å", "structure": {"cell_A": [[7.996, 0.0, 0.0], [0.0, 7.996, 0.0], [0.0, 0.0, 60.48]], "symbols": "P P Zn Zn Zn Zn Zn Zn P P P P Zn Zn Zn Zn Zn Zn P P P P Zn Zn Zn Zn Zn Zn P P P P Zn Zn Zn Zn Zn Zn P P P P Zn Zn Zn Zn Zn Zn P P P P Zn Zn Zn Zn Zn Zn P P P P Zn Zn Zn Zn Zn Zn P P P P Zn Zn Zn Zn Zn Zn P P F Hg F F Hg F F Hg F F Hg F F Hg F F Hg F F Hg F F Hg F F Hg F F Hg F F Hg F F Hg F F Hg F F Hg F F Hg F F Hg F F Hg F F Hg F F Hg F F Hg F F Hg F F Hg F F Hg F F Hg F F Hg F F Hg F F Hg F F Hg F F Hg F F Hg F F Hg F F Hg F", "substrate_atoms": 80, "positions_from_the_learned_potential_A": [[7.99, 0.0, 7.72], [7.99, 4.0, 7.85], [7.98, 6.02, 8.85], [7.96, 1.98, 8.85], [1.62, 0.01, 9.49], [6.36, 0.0, 9.5], [6.42, 4.0, 9.7], [1.56, 4.0, 9.7], [5.98, 1.95, 10.75], [2.01, 1.95, 10.75], [2.01, 6.05, 10.74], [5.98, 6.04, 10.75], [3.99, 5.74, 11.97], [3.99, 2.25, 11.98], [0.0, 2.23, 12.05], [0.0, 5.76, 12.05], [6.02, 7.99, 12.42], [1.98, 7.99, 12.41], [4.0, 0.0, 13.52], [4.0, 4.0, 13.53], [0.0, 0.0, 13.61], [0.0, 4.0, 13.62], [5.97, 4.0, 14.74], [2.02, 4.0, 14.74], [4.0, 1.74, 15.09], [4.0, 6.26, 15.09], [0.0, 6.26, 15.19], [0.0, 1.74, 15.19], [5.97, 2.03, 16.4], [2.03, 2.03, 16.4], [2.03, 5.97, 16.4], [5.97, 5.97, 16.4], [6.26, 0.0, 17.6], [1.74, 0.0, 17.6], [1.74, 4.0, 17.7], [6.26, 4.0, 17.7], [4.0, 5.97, 18.05], [4.0, 2.02, 18.05], [4.0, 0.0, 19.17], [0.0, 0.0, 19.18], [4.0, 4.0, 19.26], [0.0, 4.0, 19.27], [0.0, 6.02, 20.39], [0.0, 1.97, 20.39], [2.26, 0.0, 20.74], [5.74, 0.0, 20.74], [5.74, 4.0, 20.84], [2.26, 4.0, 20.84], [6.03, 1.97, 22.05], [1.97, 1.97, 22.05], [1.97, 6.03, 22.05], [6.03, 6.03, 22.05], [4.0, 5.74, 23.25], [4.0, 2.26, 23.25], [0.0, 2.26, 23.36], [0.0, 5.74, 23.36], [6.02, 0.0, 23.7], [1.97, 0.0, 23.7], [4.0, 0.0, 24.82], [4.0, 4.01, 24.8], [0.02, 7.91, 24.9], [7.96, 4.01, 24.88], [5.95, 3.82, 26.03], [2.0, 3.68, 25.85], [3.87, 1.55, 26.58], [4.08, 6.2, 26.39], [0.13, 6.13, 26.53], [7.88, 1.62, 26.5], [5.87, 1.9, 27.65], [1.87, 2.13, 27.63], [2.22, 6.07, 27.84], [6.06, 5.82, 27.6], [6.1, 7.83, 28.76], [1.58, 0.1, 28.82], [1.44, 4.05, 28.91], [5.99, 3.86, 28.89], [3.68, 5.55, 29.88], [4.15, 1.44, 30.6], [4.85, 7.29, 30.9], [4.77, 3.57, 31.0], [0.71, 3.88, 52.76], [0.72, 5.55, 51.61], [2.72, 5.22, 50.18], [0.72, 3.13, 50.19], [2.72, 3.3, 48.84], [0.72, 3.36, 47.49], [2.72, 5.36, 47.49], [0.72, 5.36, 46.13], [2.72, 5.36, 44.77], [0.72, 3.36, 44.77], [2.72, 3.36, 43.41], [0.72, 3.36, 42.05], [2.72, 5.36, 42.05], [0.72, 5.36, 40.69], [2.72, 5.36, 39.33], [0.72, 3.36, 39.33], [2.72, 3.36, 37.97], [0.73, 3.34, 36.42], [2.69, 5.36, 36.58], [0.74, 5.35, 35.23], [2.7, 5.36, 33.88], [0.75, 3.34, 33.3], [2.89, 3.39, 32.6], [1.99, 4.84, 30.67], [0.71, 7.88, 52.76], [0.72, 1.55, 51.61], [2.72, 1.22, 50.18], [0.72, 7.12, 50.19], [2.72, 7.3, 48.84], [0.72, 7.36, 47.49], [2.72, 1.36, 47.49], [0.72, 1.36, 46.13], [2.72, 1.36, 44.77], [0.72, 7.36, 44.77], [2.72, 7.36, 43.41], [0.72, 7.36, 42.05], [2.72, 1.36, 42.05], [0.72, 1.36, 40.69], [2.72, 1.36, 39.33], [0.72, 7.36, 39.33], [2.72, 7.36, 37.97], [0.73, 7.37, 36.41], [2.68, 1.36, 36.53], [0.72, 1.36, 35.16], [2.66, 1.33, 33.77], [0.79, 7.27, 33.18], [2.96, 7.29, 32.53], [2.25, 1.0, 30.44], [4.71, 3.88, 52.76], [4.72, 5.55, 51.61], [6.72, 5.22, 50.18], [4.72, 3.13, 50.19], [6.72, 3.3, 48.84], [4.72, 3.36, 47.49], [6.72, 5.36, 47.49], [4.72, 5.36, 46.13], [6.72, 5.36, 44.77], [4.72, 3.36, 44.77], [6.72, 3.36, 43.41], [4.72, 3.36, 42.05], [6.72, 5.36, 42.05], [4.72, 5.36, 40.69], [6.72, 5.36, 39.33], [4.72, 3.36, 39.33], [6.72, 3.36, 37.97], [4.72, 3.37, 36.69], [6.76, 5.36, 36.6], [4.76, 5.35, 35.36], [6.88, 5.34, 33.88], [4.79, 3.31, 34.14], [6.7, 3.38, 32.45], [7.73, 3.83, 29.76], [4.71, 7.88, 52.76], [4.72, 1.55, 51.61], [6.72, 1.22, 50.18], [4.72, 7.12, 50.19], [6.72, 7.3, 48.84], [4.72, 7.36, 47.49], [6.72, 1.36, 47.49], [4.72, 1.36, 46.13], [6.72, 1.36, 44.77], [4.72, 7.36, 44.77], [6.72, 7.36, 43.41], [4.72, 7.36, 42.05], [6.72, 1.36, 42.05], [4.72, 1.36, 40.69], [6.72, 1.36, 39.33], [4.72, 7.36, 39.33], [6.72, 7.36, 37.97], [4.71, 7.37, 36.68], [6.75, 1.36, 36.56], [4.74, 1.34, 35.33], [6.91, 1.31, 33.72], [4.81, 7.33, 34.11], [6.75, 7.24, 32.39], [7.82, 7.95, 29.66]], "relaxed_positions_A": [[7.99, 0.0, 7.72], [7.99, 4.0, 7.85], [7.98, 6.02, 8.85], [7.96, 1.98, 8.85], [1.62, 0.01, 9.49], [6.36, 0.0, 9.5], [6.42, 4.0, 9.7], [1.56, 4.0, 9.7], [5.98, 1.95, 10.75], [2.01, 1.95, 10.75], [2.01, 6.05, 10.74], [5.98, 6.04, 10.75], [3.99, 5.74, 11.97], [3.99, 2.25, 11.98], [0.0, 2.23, 12.05], [0.0, 5.76, 12.05], [6.02, 7.99, 12.42], [1.98, 7.99, 12.41], [4.0, 0.0, 13.52], [4.0, 4.0, 13.53], [0.0, 0.0, 13.61], [0.0, 4.0, 13.62], [5.97, 4.0, 14.74], [2.02, 4.0, 14.74], [4.0, 1.74, 15.09], [4.0, 6.26, 15.09], [0.0, 6.26, 15.19], [0.0, 1.74, 15.19], [5.97, 2.03, 16.4], [2.03, 2.03, 16.4], [2.03, 5.97, 16.4], [5.97, 5.97, 16.4], [6.26, 0.0, 17.6], [1.74, 0.0, 17.6], [1.74, 4.0, 17.7], [6.26, 4.0, 17.7], [4.0, 5.97, 18.05], [4.0, 2.02, 18.05], [4.0, 0.0, 19.17], [0.0, 0.0, 19.18], [4.0, 4.0, 19.26], [0.0, 4.0, 19.27], [0.0, 6.02, 20.39], [0.0, 1.97, 20.39], [2.26, 0.0, 20.74], [5.74, 0.0, 20.74], [5.74, 4.0, 20.84], [2.26, 4.0, 20.84], [6.03, 1.97, 22.05], [1.97, 1.97, 22.05], [1.97, 6.03, 22.05], [6.03, 6.03, 22.05], [4.0, 5.74, 23.25], [4.0, 2.26, 23.25], [0.0, 2.26, 23.36], [0.0, 5.74, 23.36], [6.02, 0.0, 23.7], [1.97, 0.0, 23.7], [4.0, 0.0, 24.82], [3.98, 4.01, 24.82], [0.01, 7.92, 24.93], [7.97, 4.01, 24.9], [5.95, 3.85, 26.0], [2.0, 3.73, 25.92], [3.86, 1.57, 26.57], [4.05, 6.2, 26.37], [0.14, 6.12, 26.54], [7.9, 1.63, 26.54], [5.86, 1.91, 27.68], [1.88, 2.14, 27.71], [2.23, 6.06, 27.86], [6.03, 5.86, 27.62], [6.15, 7.86, 28.78], [1.57, 0.09, 28.84], [1.45, 4.07, 28.96], [6.02, 3.9, 28.87], [3.77, 5.47, 29.8], [4.26, 1.37, 30.44], [4.85, 7.21, 30.96], [4.77, 3.49, 31.01], [0.73, 3.88, 52.71], [0.74, 5.54, 51.56], [2.74, 5.21, 50.13], [0.73, 3.12, 50.14], [2.74, 3.3, 48.79], [0.74, 3.36, 47.44], [2.74, 5.36, 47.44], [0.74, 5.36, 46.08], [2.74, 5.36, 44.72], [0.74, 3.36, 44.72], [2.74, 3.36, 43.36], [0.74, 3.36, 42.0], [2.74, 5.36, 42.0], [0.74, 5.36, 40.64], [2.74, 5.36, 39.28], [0.74, 3.36, 39.28], [2.74, 3.36, 37.92], [0.74, 3.35, 36.41], [2.7, 5.36, 36.57], [0.75, 5.36, 35.19], [2.7, 5.36, 33.91], [0.75, 3.34, 33.32], [2.88, 3.39, 32.55], [2.03, 4.92, 30.69], [0.73, 7.87, 52.71], [0.74, 1.55, 51.56], [2.74, 1.21, 50.13], [0.73, 7.12, 50.14], [2.74, 7.29, 48.79], [0.74, 7.35, 47.44], [2.74, 1.36, 47.44], [0.74, 1.36, 46.08], [2.74, 1.36, 44.72], [0.74, 7.35, 44.72], [2.74, 7.35, 43.36], [0.74, 7.35, 42.0], [2.74, 1.36, 42.0], [0.74, 1.36, 40.64], [2.74, 1.36, 39.28], [0.74, 7.35, 39.28], [2.74, 7.35, 37.92], [0.74, 7.37, 36.39], [2.7, 1.36, 36.52], [0.74, 1.37, 35.13], [2.66, 1.33, 33.8], [0.79, 7.29, 33.25], [2.94, 7.29, 32.52], [2.33, 0.96, 30.46], [4.73, 3.88, 52.71], [4.73, 5.54, 51.56], [6.73, 5.21, 50.13], [4.73, 3.12, 50.14], [6.73, 3.3, 48.79], [4.74, 3.36, 47.44], [6.74, 5.36, 47.44], [4.74, 5.36, 46.08], [6.74, 5.36, 44.72], [4.74, 3.36, 44.72], [6.74, 3.36, 43.36], [4.74, 3.36, 42.0], [6.74, 5.36, 42.0], [4.74, 5.36, 40.64], [6.74, 5.36, 39.28], [4.74, 3.36, 39.28], [6.74, 3.36, 37.92], [4.74, 3.37, 36.67], [6.77, 5.36, 36.58], [4.77, 5.34, 35.31], [6.87, 5.32, 33.88], [4.82, 3.3, 34.14], [6.71, 3.37, 32.42], [7.72, 3.88, 29.82], [4.73, 7.87, 52.71], [4.73, 1.55, 51.56], [6.73, 1.21, 50.13], [4.73, 7.12, 50.14], [6.73, 7.29, 48.79], [4.74, 7.35, 47.44], [6.74, 1.36, 47.44], [4.74, 1.36, 46.08], [6.74, 1.36, 44.72], [4.74, 7.35, 44.72], [6.74, 7.35, 43.36], [4.74, 7.35, 42.0], [6.74, 1.36, 42.0], [4.74, 1.36, 40.64], [6.74, 1.36, 39.28], [4.74, 7.35, 39.28], [6.74, 7.35, 37.92], [4.73, 7.36, 36.67], [6.78, 1.35, 36.53], [4.77, 1.33, 35.28], [6.91, 1.31, 33.72], [4.84, 7.32, 34.12], [6.77, 7.23, 32.39], [7.83, 7.93, 29.75]], "largest_force_eV_per_A": 0.065}, "notes_on_the_results": {"warnings": ["Zn₃P₂'s bare levels, and so the dipole, are those of its partly filled plane, and may be far from a real surface's. So may the line-up, where the crystals hardly bond.", "The slab of HgF₂ carries a field, by which its levels are put 0.21 eV lower at the interface than in its middle. The values are less sure for that.", "HgF₂'s bare levels, and so the dipole, are those of its partly filled plane, and may be far from a real surface's. So may the line-up, where the crystals hardly bond.", "In r²SCAN's narrower gaps the two crystals' bands overlap, so charge that passes between them may make the offsets too small.", "The joined cell has rearranged, moving an atom of Zn in Zn₃P₂ by 1.3 Å and an atom of F in HgF₂ by 2.3 Å, and another search could end elsewhere.", "The crystals have begun to react or mix, and the values include that. These atoms have lost at least half of their shortest bonds to their own crystal, and are bonded to the other: 1 Zn of Zn₃P₂ (from P to F) and 3 F of HgF₂ (from Hg to Zn).", "Alone, the slab of Zn₃P₂ has rearranged, moving an atom of Zn by 1.4 Å. Its bare levels are that slab's, and the work is measured against it."]}, "run_times": ["structure search with the learned potential PET-MAD and D3 (176 atoms): 1,164 s on 16 vCPUs (AMD EPYC).", "r²SCAN+rVV10 potentials and edges of a bulk crystal in our DFT code, 2 runs (3 to 40 atoms): 5 to 21 s each on 16 vCPUs (AMD EPYC).", "HSE06 band edges of a bulk crystal in our DFT code (40 atoms): 12 s on 60 vCPUs (AMD EPYC).", "HSE06 band edges of a bulk crystal in our DFT code (3 atoms): 7 s on 16 vCPUs (AMD EPYC).", "r²SCAN+rVV10 relaxation of a slab in our DFT code, 5 runs (80 to 176 atoms): 43 to 373 s each on 16 vCPUs (AMD EPYC, Intel Xeon).", "r²SCAN+rVV10 single point of a slab in our DFT code, 2 runs (176 atoms): 175 to 176 s each on 60 vCPUs (AMD EPYC).", "r²SCAN+rVV10 single point of a slab in our DFT code, 3 runs (80 to 96 atoms): 69 to 105 s each on 16 vCPUs (AMD EPYC)."]}